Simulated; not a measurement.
{"series": "Selective deposition: each precursor on a layer of SiMe₂(NMe₂)₂ [bis(dimethylamino)dimethylsilane] on bare W(110)", "what_changes": "the precursor", "about": "These values are gathered from the members' own records, and the series may have further members that aren't given here. A pair of members is compared in the methods that have both. The methods disagree on it if two put it in opposite orders, each by more than any stated margin, and it's otherwise too close to tell if one is within that margin. Signs are counted likewise. A percentage is null where the mean size is within the margin. Agreement between methods doesn't show that they're right.", "quantities": [{"quantity": "the whole precursor's adsorption energy on the full layer, in eV", "methods_and_checks": ["Plane-wave PAW DFT on slabs in the DFT code. Learned potentials proposed the structures, r²SCAN+rVV10 converged them, and any other method is a single point on those. Energies have no zero-point terms. Each member has the fastest of its searched reactions, by transition-state theory at 250 °C and 10 Pa, so the sort can change along the series. A product can fall back until its by-product leaves, or until a further step uses it up, which is assumed to take a second. An H atom that splits off an arriving molecule on a metal is assumed not to return. The layer is one packing in a small periodic cell, on an ideal slab, and a missing molecule repeats in every cell. A real layer has a range of gaps, and boundaries and dirt, and can spread aside to make room. A co-reactant can also change it, as by hydrolysing a silane's remaining ligands. So these numbers don't say whether a real film grows. No barrier in a layer has been checked against a measurement. Forty cases on layers were searched again, from another seed and with twice the effort. In r²SCAN+rVV10, 76 bound states moved by 0.06 eV on average (5% of the binding), and three were lower by 0.2 to 0.9 eV. 126 reactions' tops moved by 0.15 eV (13% of their mean distance from the gas's level): 12 were lower by 0.2 to 1.3 eV, and 14 higher by 0.2 to 1.0. So the fastest rate at 250 °C moved over a hundredfold on 17 of 75 faces. Both searches share their potentials and their rules for sites, and can miss the same path. These are calculated steps on ideal slabs, and no forecast of whether or where a film grows, even where the methods agree. A rule that we built on such steps called 22 of 50 published cases of selective deposition rightly (44%), where always saying “no selectivity” gets 25."], "members": [{"member": "AlMe₂(OiPr) [isopropoxodimethylaluminium]", "r²SCAN+rVV10": -0.64, "rev-vdW-DF2": -0.51, "optB88-vdW": -0.69}, {"member": "AlMe₃ [trimethylaluminium]", "r²SCAN+rVV10": -0.56, "rev-vdW-DF2": -0.45, "optB88-vdW": -0.59}, {"member": "Hf(MeCp)₂Me(OMe) [methoxo(methyl)bis(methylcyclopentadienyl)hafnium]", "r²SCAN+rVV10": -0.79, "rev-vdW-DF2": -0.67, "optB88-vdW": -0.97}, {"member": "Hf(MeCp)₂Me₂ [dimethylbis(methylcyclopentadienyl)hafnium]", "r²SCAN+rVV10": -0.7, "rev-vdW-DF2": -0.58, "optB88-vdW": -0.84}, {"member": "Hf(NEtMe)₄ [tetrakis(ethylmethylamido)hafnium]", "r²SCAN+rVV10": -0.85, "rev-vdW-DF2": -0.73, "optB88-vdW": -1.07}, {"member": "Hf(NMe₂)₄ [tetrakis(dimethylamido)hafnium]", "r²SCAN+rVV10": -0.78, "rev-vdW-DF2": -0.64, "optB88-vdW": -0.93}, {"member": "Hf(NO₃)₄ [tetrakis(nitrato)hafnium]", "note": "It's held by a transfer of charge, with no bond, and so this depends on its coverage.", "r²SCAN+rVV10": -0.96, "rev-vdW-DF2": -0.88, "optB88-vdW": -1.14}, {"member": "Hf(OiPr)₄ [tetraisopropoxohafnium]", "r²SCAN+rVV10": -0.97, "rev-vdW-DF2": -0.82, "optB88-vdW": -1.21}, {"member": "Hf(OtBu)₄ [tetrakis(tert-butoxo)hafnium]", "r²SCAN+rVV10": -0.92, "rev-vdW-DF2": -0.76, "optB88-vdW": -1.17}, {"member": "HfCl₄ [hafnium tetrachloride]", "note": "It binds more strongly beyond a barrier to its entry.", "r²SCAN+rVV10": -0.44, "rev-vdW-DF2": -0.36, "optB88-vdW": -0.52}, {"member": "HfCp(NMe₂)₃ [(cyclopentadienyl)tris(dimethylamido)hafnium]", "r²SCAN+rVV10": -0.76, "rev-vdW-DF2": -0.62, "optB88-vdW": -0.9}, {"member": "HfCp(OMe)₃ [(cyclopentadienyl)trimethoxohafnium]", "r²SCAN+rVV10": -0.66, "rev-vdW-DF2": -0.53, "optB88-vdW": -0.79}, {"member": "HfCpCl₃ [trichloro(cyclopentadienyl)hafnium]", "r²SCAN+rVV10": -0.57, "rev-vdW-DF2": -0.48, "optB88-vdW": -0.67}, {"member": "HfCp₂Cl₂ [dichlorobis(cyclopentadienyl)hafnium]", "r²SCAN+rVV10": -0.46, "rev-vdW-DF2": -0.33, "optB88-vdW": -0.53}, {"member": "HfCp₂Me₂ [bis(cyclopentadienyl)dimethylhafnium]", "r²SCAN+rVV10": -0.75, "rev-vdW-DF2": -0.64, "optB88-vdW": -0.89}, {"member": "HfI₄ [hafnium tetraiodide]", "note": "It binds more strongly beyond a barrier to its entry.", "r²SCAN+rVV10": -0.58, "rev-vdW-DF2": -0.5, "optB88-vdW": -0.69}, {"member": "Mo(C₆H₆)₂ [bis(benzene)molybdenum]", "r²SCAN+rVV10": -0.63, "rev-vdW-DF2": -0.5, "optB88-vdW": -0.72}, {"member": "Mo(MeCp)(CO)₂(NO) [dicarbonyl(methylcyclopentadienyl)(nitrosyl)molybdenum]", "r²SCAN+rVV10": -0.67, "rev-vdW-DF2": -0.22, "optB88-vdW": -0.51}, {"member": "Mo(NMe₂)₄ [tetrakis(dimethylamido)molybdenum]", "r²SCAN+rVV10": -0.67, "rev-vdW-DF2": -0.57, "optB88-vdW": -0.84}, {"member": "Mo(NtBu)₂(NMe₂)₂ [bis(tert-butylimido)bis(dimethylamido)molybdenum]", "r²SCAN+rVV10": -0.78, "rev-vdW-DF2": -0.65, "optB88-vdW": -0.98}, {"member": "Mo(PhEt)₂ [bis(ethylbenzene)molybdenum]", "r²SCAN+rVV10": -0.82, "rev-vdW-DF2": -0.68, "optB88-vdW": -0.98}, {"member": "Mo(cht)(CO)₃ [tricarbonyl(cycloheptatriene)molybdenum]", "note": "It binds more strongly beyond a barrier to its entry.", "r²SCAN+rVV10": -0.62, "rev-vdW-DF2": -0.51, "optB88-vdW": -0.73}, {"member": "MoCl₅ [molybdenum pentachloride]", "note": "It's held by a transfer of charge, with no bond, and so this depends on its coverage.", "r²SCAN+rVV10": -2.11, "rev-vdW-DF2": -1.63, "optB88-vdW": -1.85}, {"member": "MoCp₂H₂ [bis(cyclopentadienyl)dihydridomolybdenum]", "r²SCAN+rVV10": -0.69, "rev-vdW-DF2": -0.6, "optB88-vdW": -0.82}, {"member": "MoF₆ [molybdenum hexafluoride]", "r²SCAN+rVV10": -3.2, "rev-vdW-DF2": -2.18, "optB88-vdW": -2.54}, {"member": "MoOCl₄ [tetrachlorooxomolybdenum]", "note": "No sound bound state of the whole precursor was found, but a pose reacted as DFT relaxed it."}, {"member": "MoOF₄ [tetrafluorooxomolybdenum]", "r²SCAN+rVV10": -1.73, "rev-vdW-DF2": -1.23, "optB88-vdW": -1.46}, {"member": "MoO₂(acac)₂ [bis(acetylacetonato)dioxomolybdenum]", "r²SCAN+rVV10": -2.66, "rev-vdW-DF2": -1.87, "optB88-vdW": -2.13}, {"member": "MoO₂Br₂ [dibromodioxomolybdenum]", "r²SCAN+rVV10": -1.48, "rev-vdW-DF2": -0.96, "optB88-vdW": -1.04}, {"member": "MoO₂Cl₂ [dichlorodioxomolybdenum]", "r²SCAN+rVV10": -3.56, "rev-vdW-DF2": -2.92, "optB88-vdW": -2.95}, {"member": "Ru(EtCp)₂ [bis(ethylcyclopentadienyl)ruthenium]", "r²SCAN+rVV10": -0.77, "rev-vdW-DF2": -0.63, "optB88-vdW": -0.9}, {"member": "Ta(NMe₂)₅ [pentakis(dimethylamido)tantalum]", "r²SCAN+rVV10": -0.74, "rev-vdW-DF2": -0.61, "optB88-vdW": -0.91}, {"member": "WCl₅ [tungsten pentachloride]", "note": "It binds more strongly beyond a barrier to its entry. It's held by a transfer of charge, with no bond, and so this depends on its coverage.", "r²SCAN+rVV10": -1.48, "rev-vdW-DF2": -1.19, "optB88-vdW": -1.39}, {"member": "WF₆ [tungsten hexafluoride]", "r²SCAN+rVV10": -1.24, "rev-vdW-DF2": -0.54, "optB88-vdW": -0.61}, {"member": "Zr(NMe₂)₄ [tetrakis(dimethylamido)zirconium]", "r²SCAN+rVV10": -0.8, "rev-vdW-DF2": -0.67, "optB88-vdW": -0.97}]}, {"quantity": "the energy of the fastest reaction's top on the full layer, from the reactants, in eV", "methods_and_checks": ["Plane-wave PAW DFT on slabs in the DFT code. Learned potentials proposed the structures, r²SCAN+rVV10 converged them, and any other method is a single point on those. Energies have no zero-point terms. Each member has the fastest of its searched reactions, by transition-state theory at 250 °C and 10 Pa, so the sort can change along the series. A product can fall back until its by-product leaves, or until a further step uses it up, which is assumed to take a second. An H atom that splits off an arriving molecule on a metal is assumed not to return. The layer is one packing in a small periodic cell, on an ideal slab, and a missing molecule repeats in every cell. A real layer has a range of gaps, and boundaries and dirt, and can spread aside to make room. A co-reactant can also change it, as by hydrolysing a silane's remaining ligands. So these numbers don't say whether a real film grows. No barrier in a layer has been checked against a measurement. Forty cases on layers were searched again, from another seed and with twice the effort. In r²SCAN+rVV10, 76 bound states moved by 0.06 eV on average (5% of the binding), and three were lower by 0.2 to 0.9 eV. 126 reactions' tops moved by 0.15 eV (13% of their mean distance from the gas's level): 12 were lower by 0.2 to 1.3 eV, and 14 higher by 0.2 to 1.0. So the fastest rate at 250 °C moved over a hundredfold on 17 of 75 faces. Both searches share their potentials and their rules for sites, and can miss the same path. These are calculated steps on ideal slabs, and no forecast of whether or where a film grows, even where the methods agree. A rule that we built on such steps called 22 of 50 published cases of selective deposition rightly (44%), where always saying “no selectivity” gets 25."], "members": [{"member": "AlMe₂(OiPr) [isopropoxodimethylaluminium]", "note": "AlMe₂(OiPr) → AlC₄H₁₀O* + CH₃*. Its top is a constrained structure, and no saddle.", "r²SCAN+rVV10": 0.07, "rev-vdW-DF2": 0.31, "optB88-vdW": 0.12}, {"member": "AlMe₃ [trimethylaluminium]", "note": "[C₂H₆N]* + AlMe₃ → Me* + [C₂H₆N]AlMe₂, where the inhibitor's group is in square brackets. Its top is a constrained structure, and no saddle.", "rev-vdW-DF2": 0.01, "optB88-vdW": -0.11}, {"member": "Hf(MeCp)₂Me(OMe) [methoxo(methyl)bis(methylcyclopentadienyl)hafnium]", "note": "Hf(MeCp)₂Me(OMe) → C₁₄H₁₉HfO* + H*, by C–H scission. Somewhere on its path inhibitors have moved across the face, with no barrier calculated for that.", "r²SCAN+rVV10": 0.53, "rev-vdW-DF2": 0.67, "optB88-vdW": 0.47}, {"member": "Hf(MeCp)₂Me₂ [dimethylbis(methylcyclopentadienyl)hafnium]", "note": "Hf(MeCp)₂Me₂ → C₁₄H₁₉Hf* + H*, by C–H scission. Somewhere on its path inhibitors have moved across the face, with no barrier calculated for that.", "r²SCAN+rVV10": 0.9, "rev-vdW-DF2": 1.09, "optB88-vdW": 0.88}, {"member": "Hf(NEtMe)₄ [tetrakis(ethylmethylamido)hafnium]", "note": "Hf(NEtMe)₄ → C₁₂H₃₁HfN₄* + H*, by C–H scission. Its product has a HfC₁₂H₃₁N₄ with no bond to the face or the layer. Whether that would stay wasn't calculated.", "r²SCAN+rVV10": 0.84, "rev-vdW-DF2": 1.02, "optB88-vdW": 0.78}, {"member": "Hf(NMe₂)₄ [tetrakis(dimethylamido)hafnium]", "note": "Hf(NMe₂)₄ → C₈H₂₃HfN₄* + H*, by C–H scission. Somewhere on its path inhibitors have moved across the face, with no barrier calculated for that.", "r²SCAN+rVV10": 0.78, "rev-vdW-DF2": 1.03, "optB88-vdW": 0.84}, {"member": "Hf(NO₃)₄ [tetrakis(nitrato)hafnium]", "note": "Hf(NO₃)₄ → HfN₄O₁₂*, with its ring open, where the product has changes beyond this equation (1 O parted from the Hf and 2 more N–O bonds parted). Its product has a HfN₃O₁₀ with no bond to the face or the layer. Whether that would stay wasn't calculated. Somewhere on its path other bonds changed too, or an inhibitor was pushed up.", "r²SCAN+rVV10": -2.81, "rev-vdW-DF2": -2.51, "optB88-vdW": -2.85}, {"member": "Hf(OiPr)₄ [tetraisopropoxohafnium]", "note": "Hf(OiPr)₄ → C₁₂H₂₇HfO₄* + H*, by C–H scission. Somewhere on its path inhibitors have moved across the face, with no barrier calculated for that.", "r²SCAN+rVV10": 0.45, "rev-vdW-DF2": 0.69, "optB88-vdW": 0.35}, {"member": "Hf(OtBu)₄ [tetrakis(tert-butoxo)hafnium]", "note": "Hf(OtBu)₄ → C₁₆H₃₅HfO₄* + H*, by C–H scission. Somewhere on its path inhibitors have moved across the face, with no barrier calculated for that.", "r²SCAN+rVV10": 0.65, "rev-vdW-DF2": 0.94, "optB88-vdW": 0.58}, {"member": "HfCl₄ [hafnium tetrachloride]", "note": "HfCl₄ → HfCl₃* + Cl*. Its top is a constrained structure, and no saddle. Somewhere on its path inhibitors have moved across the face, with no barrier calculated for that.", "r²SCAN+rVV10": -0.29, "rev-vdW-DF2": -0.11, "optB88-vdW": -0.3}, {"member": "HfCp(NMe₂)₃ [(cyclopentadienyl)tris(dimethylamido)hafnium]", "note": "HfCp(NMe₂)₃ → C₁₁H₂₂HfN₃* + H*, by C–H scission. Somewhere on its path inhibitors have moved across the face, with no barrier calculated for that.", "r²SCAN+rVV10": 0.69, "rev-vdW-DF2": 0.93, "optB88-vdW": 0.68}, {"member": "HfCp(OMe)₃ [(cyclopentadienyl)trimethoxohafnium]", "note": "HfCp(OMe)₃ → C₈H₁₃HfO₃* + H*, by C–H scission.", "r²SCAN+rVV10": 0.76, "rev-vdW-DF2": 0.92, "optB88-vdW": 0.73}, {"member": "HfCpCl₃ [trichloro(cyclopentadienyl)hafnium]", "note": "HfCpCl₃ → C₅H₄Cl₃Hf* + H*, by C–H scission. Somewhere on its path inhibitors have moved across the face, with no barrier calculated for that.", "r²SCAN+rVV10": 0.8, "rev-vdW-DF2": 1.0, "optB88-vdW": 0.86}, {"member": "HfCp₂Cl₂ [dichlorobis(cyclopentadienyl)hafnium]", "note": "HfCp₂Cl₂ → C₁₀H₉Cl₂Hf* + H*, by C–H scission. Somewhere on its path inhibitors have moved across the face, with no barrier calculated for that.", "r²SCAN+rVV10": 0.99, "rev-vdW-DF2": 1.17, "optB88-vdW": 1.01}, {"member": "HfCp₂Me₂ [bis(cyclopentadienyl)dimethylhafnium]", "note": "[C₂H₆N]* + HfCp₂Me₂ → Me* + [C₂H₆N]Hf(C₅H₅)₂Me, where the inhibitor's group is in square brackets.", "r²SCAN+rVV10": 1.36, "rev-vdW-DF2": 1.51, "optB88-vdW": 1.34}, {"member": "HfI₄ [hafnium tetraiodide]", "note": "[C₂H₆N]* + HfI₄ → I* + [C₂H₆N]HfI₃, where the inhibitor's group is in square brackets.", "r²SCAN+rVV10": 0.11, "rev-vdW-DF2": 0.26, "optB88-vdW": 0.09}, {"member": "Mo(C₆H₆)₂ [bis(benzene)molybdenum]", "note": "Mo(C₆H₆)₂ → C₁₂H₁₁Mo* + H*, by C–H scission. Somewhere on its path inhibitors have moved across the face, with no barrier calculated for that.", "r²SCAN+rVV10": 0.5, "rev-vdW-DF2": 0.67, "optB88-vdW": 0.52}, {"member": "Mo(MeCp)(CO)₂(NO) [dicarbonyl(methylcyclopentadienyl)(nitrosyl)molybdenum]", "note": "Mo(MeCp)(CO)₂(NO) → O* + C₈H₇MoNO₂*. Somewhere on its path inhibitors have moved across the face, with no barrier calculated for that.", "r²SCAN+rVV10": -0.74, "rev-vdW-DF2": -0.32, "optB88-vdW": -0.63}, {"member": "Mo(NMe₂)₄ [tetrakis(dimethylamido)molybdenum]", "note": "Mo(NMe₂)₄ → C₈H₂₃MoN₄* + H*, by C–H scission.", "r²SCAN+rVV10": 0.93, "rev-vdW-DF2": 1.13, "optB88-vdW": 0.96}, {"member": "Mo(NtBu)₂(NMe₂)₂ [bis(tert-butylimido)bis(dimethylamido)molybdenum]", "note": "Mo(NtBu)₂(NMe₂)₂ → Mo(NtBu)₂(NMe₂)* + NMe₂*. Its product has a MoC₁₀H₂₄N₃ with no bond to the face or the layer. Whether that would stay wasn't calculated. Somewhere on its path inhibitors have moved across the face, with no barrier calculated for that.", "r²SCAN+rVV10": 2.42, "rev-vdW-DF2": 2.82, "optB88-vdW": 2.57}, {"member": "Mo(PhEt)₂ [bis(ethylbenzene)molybdenum]", "note": "Mo(PhEt)₂ → C₁₆H₁₉Mo* + H*, by C–H scission. Somewhere on its path inhibitors have moved across the face, with no barrier calculated for that.", "r²SCAN+rVV10": 0.55, "rev-vdW-DF2": 0.71, "optB88-vdW": 0.52}, {"member": "Mo(cht)(CO)₃ [tricarbonyl(cycloheptatriene)molybdenum]", "note": "Mo(cht)(CO)₃ → C₁₀H₇MoO₃* + H*, by C–H scission. Its top is a constrained structure, and no saddle. Somewhere on its path inhibitors have moved across the face, with no barrier calculated for that.", "r²SCAN+rVV10": 0.8, "rev-vdW-DF2": 1.05, "optB88-vdW": 0.92}, {"member": "MoCl₅ [molybdenum pentachloride]", "note": "MoCl₅ → MoCl₄* + Cl*. Somewhere on its path inhibitors have moved across the face, with no barrier calculated for that.", "r²SCAN+rVV10": -4.11, "rev-vdW-DF2": -3.54, "optB88-vdW": -3.39}, {"member": "MoCp₂H₂ [bis(cyclopentadienyl)dihydridomolybdenum]", "note": "MoCp₂H₂ → C₁₀H₁₁Mo* + H*, by C–H scission. Somewhere on its path inhibitors have moved across the face, with no barrier calculated for that. Somewhere on its path other bonds changed too, or an inhibitor was pushed up.", "r²SCAN+rVV10": 0.18, "rev-vdW-DF2": 0.51, "optB88-vdW": 0.43}, {"member": "MoF₆ [molybdenum hexafluoride]", "note": "MoF₆ → its products* (Mo–F parted). It's taken to have no barrier, which DFT didn't test. Somewhere on its path inhibitors have moved across the face, with no barrier calculated for that."}, {"member": "MoOCl₄ [tetrachlorooxomolybdenum]", "note": "MoOCl₄ → MoOCl₃* + Cl*, where the product has changes beyond this equation (1 more Cl parted from the Mo and 1 Si–O bond formed with an inhibitor's Si). Its top is a constrained structure, and no saddle. Somewhere on its path other bonds changed too, or an inhibitor was pushed up.", "r²SCAN+rVV10": -4.65, "rev-vdW-DF2": -3.95, "optB88-vdW": -4.1}, {"member": "MoOF₄ [tetrafluorooxomolybdenum]", "note": "MoOF₄ → MoF₄* + O*. Its top is a constrained structure, and no saddle.", "r²SCAN+rVV10": -1.57, "rev-vdW-DF2": -1.0, "optB88-vdW": -1.26}, {"member": "MoO₂(acac)₂ [bis(acetylacetonato)dioxomolybdenum]", "note": "MoO₂(acac)₂ → MoO(acac)₂* + O*. The single point of the reaction's top lies 0.17 eV below the run that made its structure, so the two are probably in different electronic states. Somewhere on its path inhibitors have moved across the face, with no barrier calculated for that.", "r²SCAN+rVV10": -2.47, "rev-vdW-DF2": -1.67, "optB88-vdW": -1.94}, {"member": "MoO₂Br₂ [dibromodioxomolybdenum]", "note": "[C₂H₆N]* + MoO₂Br₂ → Br* + [C₂H₆N]MoO₂Br*, where the inhibitor's group is in square brackets.", "r²SCAN+rVV10": -3.67, "rev-vdW-DF2": -3.14, "optB88-vdW": -3.25}, {"member": "MoO₂Cl₂ [dichlorodioxomolybdenum]", "note": "MoO₂Cl₂ → MoO₂Cl* + Cl*. It's taken to have no barrier, which DFT didn't test. Somewhere on its path other bonds changed too, or an inhibitor was pushed up."}, {"member": "Ru(EtCp)₂ [bis(ethylcyclopentadienyl)ruthenium]", "note": "Ru(EtCp)₂ → C₁₄H₁₇Ru* + H*, by C–H scission. Somewhere on its path inhibitors have moved across the face, with no barrier calculated for that.", "r²SCAN+rVV10": 0.65, "rev-vdW-DF2": 0.9, "optB88-vdW": 0.71}, {"member": "Ta(NMe₂)₅ [pentakis(dimethylamido)tantalum]", "note": "Ta(NMe₂)₅ → Ta(NMe₂)₄* + NMe₂*. Its product has a TaC₈H₂₄N₄ with no bond to the face or the layer. Whether that would stay wasn't calculated. Somewhere on its path inhibitors have moved across the face, with no barrier calculated for that.", "r²SCAN+rVV10": 2.27, "rev-vdW-DF2": 2.58, "optB88-vdW": 2.4}, {"member": "WCl₅ [tungsten pentachloride]", "note": "WCl₅ → WCl₅*, between the inhibitors. Its top is a constrained structure, and no saddle.", "r²SCAN+rVV10": -1.45, "rev-vdW-DF2": -0.85, "optB88-vdW": -1.03}, {"member": "WF₆ [tungsten hexafluoride]", "note": "[C₂H₆N]* + WF₆ → F* + [C₂H₆N]WF₅, where the inhibitor's group is in square brackets. Somewhere on its path other bonds changed too, or an inhibitor was pushed up.", "r²SCAN+rVV10": -0.95, "rev-vdW-DF2": -0.28, "optB88-vdW": -0.31}, {"member": "Zr(NMe₂)₄ [tetrakis(dimethylamido)zirconium]", "note": "Zr(NMe₂)₄ → C₈H₂₃N₄Zr* + H*, by C–H scission, where the product has changes beyond this equation (1 more C–H bond parted). Somewhere on its path other bonds changed too, or an inhibitor was pushed up.", "r²SCAN+rVV10": 0.71, "rev-vdW-DF2": 0.93, "optB88-vdW": 0.75}]}, {"quantity": "the whole precursor's adsorption energy on the layer with one molecule missing, in eV", "methods_and_checks": ["Plane-wave PAW DFT on slabs in the DFT code. Learned potentials proposed the structures, r²SCAN+rVV10 converged them, and any other method is a single point on those. Energies have no zero-point terms. Each member has the fastest of its searched reactions, by transition-state theory at 250 °C and 10 Pa, so the sort can change along the series. A product can fall back until its by-product leaves, or until a further step uses it up, which is assumed to take a second. An H atom that splits off an arriving molecule on a metal is assumed not to return. The layer is one packing in a small periodic cell, on an ideal slab, and a missing molecule repeats in every cell. A real layer has a range of gaps, and boundaries and dirt, and can spread aside to make room. A co-reactant can also change it, as by hydrolysing a silane's remaining ligands. So these numbers don't say whether a real film grows. No barrier in a layer has been checked against a measurement. Forty cases on layers were searched again, from another seed and with twice the effort. In r²SCAN+rVV10, 76 bound states moved by 0.06 eV on average (5% of the binding), and three were lower by 0.2 to 0.9 eV. 126 reactions' tops moved by 0.15 eV (13% of their mean distance from the gas's level): 12 were lower by 0.2 to 1.3 eV, and 14 higher by 0.2 to 1.0. So the fastest rate at 250 °C moved over a hundredfold on 17 of 75 faces. Both searches share their potentials and their rules for sites, and can miss the same path. These are calculated steps on ideal slabs, and no forecast of whether or where a film grows, even where the methods agree. A rule that we built on such steps called 22 of 50 published cases of selective deposition rightly (44%), where always saying “no selectivity” gets 25."], "members": [{"member": "AlMe₂(OiPr) [isopropoxodimethylaluminium]", "r²SCAN+rVV10": -2.74, "rev-vdW-DF2": -2.33, "optB88-vdW": -2.4}, {"member": "AlMe₃ [trimethylaluminium]", "r²SCAN+rVV10": -2.19, "rev-vdW-DF2": -1.89, "optB88-vdW": -1.88}, {"member": "Hf(MeCp)₂Me(OMe) [methoxo(methyl)bis(methylcyclopentadienyl)hafnium]", "r²SCAN+rVV10": -1.98, "rev-vdW-DF2": -1.49, "optB88-vdW": -1.45}, {"member": "Hf(MeCp)₂Me₂ [dimethylbis(methylcyclopentadienyl)hafnium]", "r²SCAN+rVV10": -1.94, "rev-vdW-DF2": -1.51, "optB88-vdW": -1.35}, {"member": "Hf(NEtMe)₄ [tetrakis(ethylmethylamido)hafnium]", "r²SCAN+rVV10": -2.28, "rev-vdW-DF2": -1.73, "optB88-vdW": -1.85}, {"member": "Hf(NMe₂)₄ [tetrakis(dimethylamido)hafnium]", "r²SCAN+rVV10": -2.44, "rev-vdW-DF2": -1.96, "optB88-vdW": -2.12}, {"member": "Hf(NO₃)₄ [tetrakis(nitrato)hafnium]", "note": "No sound bound state of the whole precursor was found, but a pose reacted as DFT relaxed it."}, {"member": "Hf(OiPr)₄ [tetraisopropoxohafnium]", "r²SCAN+rVV10": -2.95, "rev-vdW-DF2": -2.41, "optB88-vdW": -2.77}, {"member": "Hf(OtBu)₄ [tetrakis(tert-butoxo)hafnium]", "r²SCAN+rVV10": -1.16, "rev-vdW-DF2": -0.59, "optB88-vdW": -1.04}, {"member": "HfCl₄ [hafnium tetrachloride]", "r²SCAN+rVV10": -2.94, "rev-vdW-DF2": -2.58, "optB88-vdW": -2.58}, {"member": "HfCp(NMe₂)₃ [(cyclopentadienyl)tris(dimethylamido)hafnium]", "r²SCAN+rVV10": -2.18, "rev-vdW-DF2": -1.8, "optB88-vdW": -1.78}, {"member": "HfCp(OMe)₃ [(cyclopentadienyl)trimethoxohafnium]", "r²SCAN+rVV10": -2.82, "rev-vdW-DF2": -2.27, "optB88-vdW": -2.26}, {"member": "HfCpCl₃ [trichloro(cyclopentadienyl)hafnium]", "r²SCAN+rVV10": -2.34, "rev-vdW-DF2": -2.0, "optB88-vdW": -1.96}, {"member": "HfCp₂Cl₂ [dichlorobis(cyclopentadienyl)hafnium]", "r²SCAN+rVV10": -2.02, "rev-vdW-DF2": -1.66, "optB88-vdW": -1.6}, {"member": "HfCp₂Me₂ [bis(cyclopentadienyl)dimethylhafnium]", "r²SCAN+rVV10": -1.92, "rev-vdW-DF2": -1.59, "optB88-vdW": -1.52}, {"member": "HfI₄ [hafnium tetraiodide]", "r²SCAN+rVV10": -4.54, "rev-vdW-DF2": -3.99, "optB88-vdW": -3.8}, {"member": "Mo(C₆H₆)₂ [bis(benzene)molybdenum]", "r²SCAN+rVV10": -4.17, "rev-vdW-DF2": -3.49, "optB88-vdW": -3.27}, {"member": "Mo(MeCp)(CO)₂(NO) [dicarbonyl(methylcyclopentadienyl)(nitrosyl)molybdenum]", "r²SCAN+rVV10": -4.86, "rev-vdW-DF2": -4.19, "optB88-vdW": -4.15}, {"member": "Mo(NMe₂)₄ [tetrakis(dimethylamido)molybdenum]", "r²SCAN+rVV10": -3.29, "rev-vdW-DF2": -2.7, "optB88-vdW": -2.7}, {"member": "Mo(NtBu)₂(NMe₂)₂ [bis(tert-butylimido)bis(dimethylamido)molybdenum]", "r²SCAN+rVV10": -1.12, "rev-vdW-DF2": -0.92, "optB88-vdW": -1.25}, {"member": "Mo(PhEt)₂ [bis(ethylbenzene)molybdenum]", "r²SCAN+rVV10": -3.01, "rev-vdW-DF2": -2.42, "optB88-vdW": -2.61}, {"member": "Mo(cht)(CO)₃ [tricarbonyl(cycloheptatriene)molybdenum]", "r²SCAN+rVV10": -5.35, "rev-vdW-DF2": -4.59, "optB88-vdW": -4.32}, {"member": "MoCl₅ [molybdenum pentachloride]", "r²SCAN+rVV10": -6.62, "rev-vdW-DF2": -6.08, "optB88-vdW": -5.98}, {"member": "MoCp₂H₂ [bis(cyclopentadienyl)dihydridomolybdenum]", "r²SCAN+rVV10": -4.67, "rev-vdW-DF2": -4.07, "optB88-vdW": -3.87}, {"member": "MoF₆ [molybdenum hexafluoride]", "r²SCAN+rVV10": -3.95, "rev-vdW-DF2": -3.08, "optB88-vdW": -3.32}, {"member": "MoOCl₄ [tetrachlorooxomolybdenum]", "r²SCAN+rVV10": -6.07, "rev-vdW-DF2": -5.38, "optB88-vdW": -5.33}, {"member": "MoOF₄ [tetrafluorooxomolybdenum]", "r²SCAN+rVV10": -4.59, "rev-vdW-DF2": -3.99, "optB88-vdW": -4.08}, {"member": "MoO₂(acac)₂ [bis(acetylacetonato)dioxomolybdenum]", "r²SCAN+rVV10": -6.12, "rev-vdW-DF2": -5.27, "optB88-vdW": -5.3}, {"member": "MoO₂Br₂ [dibromodioxomolybdenum]", "r²SCAN+rVV10": -4.58, "rev-vdW-DF2": -4.03, "optB88-vdW": -4.04}, {"member": "MoO₂Cl₂ [dichlorodioxomolybdenum]", "r²SCAN+rVV10": -4.54, "rev-vdW-DF2": -4.0, "optB88-vdW": -4.01}, {"member": "Ru(EtCp)₂ [bis(ethylcyclopentadienyl)ruthenium]", "r²SCAN+rVV10": -3.27, "rev-vdW-DF2": -2.83, "optB88-vdW": -2.76}, {"member": "Ta(NMe₂)₅ [pentakis(dimethylamido)tantalum]", "r²SCAN+rVV10": -1.23, "rev-vdW-DF2": -1.04, "optB88-vdW": -1.34}, {"member": "WCl₅ [tungsten pentachloride]", "r²SCAN+rVV10": -6.37, "rev-vdW-DF2": -5.9, "optB88-vdW": -5.81}, {"member": "WF₆ [tungsten hexafluoride]", "r²SCAN+rVV10": -2.96, "rev-vdW-DF2": -2.35, "optB88-vdW": -2.48}, {"member": "Zr(NMe₂)₄ [tetrakis(dimethylamido)zirconium]", "r²SCAN+rVV10": -2.53, "rev-vdW-DF2": -2.06, "optB88-vdW": -2.22}]}, {"quantity": "the energy of the fastest reaction's top on the layer with one molecule missing, from the reactants, in eV", "methods_and_checks": ["Plane-wave PAW DFT on slabs in the DFT code. Learned potentials proposed the structures, r²SCAN+rVV10 converged them, and any other method is a single point on those. Energies have no zero-point terms. Each member has the fastest of its searched reactions, by transition-state theory at 250 °C and 10 Pa, so the sort can change along the series. A product can fall back until its by-product leaves, or until a further step uses it up, which is assumed to take a second. An H atom that splits off an arriving molecule on a metal is assumed not to return. The layer is one packing in a small periodic cell, on an ideal slab, and a missing molecule repeats in every cell. A real layer has a range of gaps, and boundaries and dirt, and can spread aside to make room. A co-reactant can also change it, as by hydrolysing a silane's remaining ligands. So these numbers don't say whether a real film grows. No barrier in a layer has been checked against a measurement. Forty cases on layers were searched again, from another seed and with twice the effort. In r²SCAN+rVV10, 76 bound states moved by 0.06 eV on average (5% of the binding), and three were lower by 0.2 to 0.9 eV. 126 reactions' tops moved by 0.15 eV (13% of their mean distance from the gas's level): 12 were lower by 0.2 to 1.3 eV, and 14 higher by 0.2 to 1.0. So the fastest rate at 250 °C moved over a hundredfold on 17 of 75 faces. Both searches share their potentials and their rules for sites, and can miss the same path. These are calculated steps on ideal slabs, and no forecast of whether or where a film grows, even where the methods agree. A rule that we built on such steps called 22 of 50 published cases of selective deposition rightly (44%), where always saying “no selectivity” gets 25."], "members": [{"member": "AlMe₂(OiPr) [isopropoxodimethylaluminium]", "note": "AlMe₂(OiPr) → its products* (Al–C parted). It's taken to have no barrier, which DFT didn't test."}, {"member": "AlMe₃ [trimethylaluminium]", "note": "AlMe₃ → its products* (Al–C parted). It's taken to have no barrier, which DFT didn't test."}, {"member": "Hf(MeCp)₂Me(OMe) [methoxo(methyl)bis(methylcyclopentadienyl)hafnium]", "note": "No further reaction was searched, since in the learned potential the precursor reacts freely with the face itself. The products of scission of its Hf–Me bond didn't keep their bonds as DFT relaxed them."}, {"member": "Hf(MeCp)₂Me₂ [dimethylbis(methylcyclopentadienyl)hafnium]", "note": "Hf(MeCp)₂Me₂ → C₁₄H₁₉Hf* + H*, by C–H scission.", "r²SCAN+rVV10": -1.71, "rev-vdW-DF2": -1.27, "optB88-vdW": -1.08}, {"member": "Hf(NEtMe)₄ [tetrakis(ethylmethylamido)hafnium]", "note": "Hf(NEtMe)₄ → C₁₂H₃₁HfN₄* + H*, by C–H scission.", "r²SCAN+rVV10": -1.86, "rev-vdW-DF2": -1.35, "optB88-vdW": -1.42}, {"member": "Hf(NMe₂)₄ [tetrakis(dimethylamido)hafnium]", "note": "Hf(NMe₂)₄ → C₈H₂₃HfN₄* + H*, by C–H scission.", "r²SCAN+rVV10": -2.05, "rev-vdW-DF2": -1.61, "optB88-vdW": -1.68}, {"member": "Hf(NO₃)₄ [tetrakis(nitrato)hafnium]", "note": "Hf(NO₃)₄ → HfN₄O₁₂*, with its ring open, where the product has changes beyond this equation (1 O parted from the Hf and 5 more N–O bonds parted). It's taken to have no barrier, which DFT didn't test. Its product has a NO with no bond to the face or the layer. Whether that would stay wasn't calculated. Somewhere on its path other bonds changed too, or an inhibitor was pushed up."}, {"member": "Hf(OiPr)₄ [tetraisopropoxohafnium]", "note": "Hf(OiPr)₄ → Hf(OiPr)₃* + OiPr*.", "r²SCAN+rVV10": -2.59, "rev-vdW-DF2": -2.02, "optB88-vdW": -2.37}, {"member": "Hf(OtBu)₄ [tetrakis(tert-butoxo)hafnium]", "note": "Hf(OtBu)₄ → C₁₆H₃₅HfO₄* + H*, by C–H scission.", "r²SCAN+rVV10": -0.57, "rev-vdW-DF2": 0.09}, {"member": "HfCl₄ [hafnium tetrachloride]", "note": "HfCl₄ → its products* (Hf–Cl parted). It's taken to have no barrier, which DFT didn't test."}, {"member": "HfCp(NMe₂)₃ [(cyclopentadienyl)tris(dimethylamido)hafnium]", "note": "HfCp(NMe₂)₃ → C₁₁H₂₂HfN₃* + H*, by C–H scission.", "r²SCAN+rVV10": -1.67, "rev-vdW-DF2": -1.31, "optB88-vdW": -1.29}, {"member": "HfCp(OMe)₃ [(cyclopentadienyl)trimethoxohafnium]", "note": "HfCp(OMe)₃ → C₈H₁₃HfO₃* + H*, by C–H scission.", "r²SCAN+rVV10": -2.72, "rev-vdW-DF2": -2.18, "optB88-vdW": -2.15}, {"member": "HfCpCl₃ [trichloro(cyclopentadienyl)hafnium]", "note": "HfCpCl₃ → its products* (Hf–Cl parted). It's taken to have no barrier, which DFT didn't test."}, {"member": "HfCp₂Cl₂ [dichlorobis(cyclopentadienyl)hafnium]", "note": "No further reaction was searched, since in the learned potential the precursor reacts freely with the face itself. The products of scission of its Hf–Cl bond didn't keep their bonds as DFT relaxed them."}, {"member": "HfCp₂Me₂ [bis(cyclopentadienyl)dimethylhafnium]", "note": "HfCp₂Me₂ → Hf(C₅H₅)₂Me* + Me*. It's taken to have no barrier, which DFT didn't test."}, {"member": "HfI₄ [hafnium tetraiodide]", "note": "HfI₄ → its products* (Hf–I parted). It's taken to have no barrier, which DFT didn't test."}, {"member": "Mo(C₆H₆)₂ [bis(benzene)molybdenum]", "note": "Mo(C₆H₆)₂ → C₁₂H₁₁Mo* + H*, by C–H scission.", "r²SCAN+rVV10": -3.81, "rev-vdW-DF2": -3.16, "optB88-vdW": -2.92}, {"member": "Mo(MeCp)(CO)₂(NO) [dicarbonyl(methylcyclopentadienyl)(nitrosyl)molybdenum]", "note": "Mo(MeCp)(CO)₂(NO) → O* + C₈H₇MoNO₂*. It's taken to have no barrier, which DFT didn't test."}, {"member": "Mo(NMe₂)₄ [tetrakis(dimethylamido)molybdenum]", "note": "Mo(NMe₂)₄ → Mo(NMe₂)₃* + NMe₂*. Somewhere on its path inhibitors have moved across the face, with no barrier calculated for that.", "r²SCAN+rVV10": -3.03, "rev-vdW-DF2": -2.41, "optB88-vdW": -2.44}, {"member": "Mo(NtBu)₂(NMe₂)₂ [bis(tert-butylimido)bis(dimethylamido)molybdenum]", "note": "Mo(NtBu)₂(NMe₂)₂ → Mo(NtBu)₂(NMe₂)* + NMe₂*. Somewhere on its path inhibitors have moved across the face, with no barrier calculated for that.", "r²SCAN+rVV10": -3.47, "rev-vdW-DF2": -2.77, "optB88-vdW": -2.99}, {"member": "Mo(PhEt)₂ [bis(ethylbenzene)molybdenum]", "note": "Mo(PhEt)₂ → C₁₆H₁₉Mo* + H*, by C–H scission.", "r²SCAN+rVV10": -2.48, "rev-vdW-DF2": -1.9, "optB88-vdW": -1.73}, {"member": "Mo(cht)(CO)₃ [tricarbonyl(cycloheptatriene)molybdenum]", "note": "Mo(cht)(CO)₃ → C₁₀H₇MoO₃* + H*, by C–H scission.", "r²SCAN+rVV10": -4.65, "rev-vdW-DF2": -3.98, "optB88-vdW": -3.6}, {"member": "MoCl₅ [molybdenum pentachloride]", "note": "MoCl₅ → its products* (Mo–Cl parted). It's taken to have no barrier, which DFT didn't test."}, {"member": "MoCp₂H₂ [bis(cyclopentadienyl)dihydridomolybdenum]", "note": "MoCp₂H₂ → MoH(C₅H₅)₂* + H*.", "r²SCAN+rVV10": -4.24, "rev-vdW-DF2": -3.66, "optB88-vdW": -3.46}, {"member": "MoF₆ [molybdenum hexafluoride]", "note": "MoF₆ → its products* (Mo–F parted). It's taken to have no barrier, which DFT didn't test."}, {"member": "MoOCl₄ [tetrachlorooxomolybdenum]", "note": "MoOCl₄ → MoOCl₃* + Cl*. It's taken to have no barrier, which DFT didn't test."}, {"member": "MoOF₄ [tetrafluorooxomolybdenum]", "note": "MoOF₄ → MoF₄* + O*.", "r²SCAN+rVV10": -4.62, "rev-vdW-DF2": -3.93, "optB88-vdW": -4.04}, {"member": "MoO₂(acac)₂ [bis(acetylacetonato)dioxomolybdenum]", "note": "MoO₂(acac)₂ → C₁₀H₁₃MoO₆* + H*, by C–H scission.", "r²SCAN+rVV10": -5.64, "rev-vdW-DF2": -4.84, "optB88-vdW": -4.87}, {"member": "MoO₂Br₂ [dibromodioxomolybdenum]", "note": "MoO₂Br₂ → its products* (Mo–Br parted). It's taken to have no barrier, which DFT didn't test."}, {"member": "MoO₂Cl₂ [dichlorodioxomolybdenum]", "note": "MoO₂Cl₂ → MoO₂Cl* + Cl*. It's taken to have no barrier, which DFT didn't test."}, {"member": "Ru(EtCp)₂ [bis(ethylcyclopentadienyl)ruthenium]", "note": "Ru(EtCp)₂ → C₁₄H₁₇Ru* + H*, by C–H scission.", "r²SCAN+rVV10": -2.71, "rev-vdW-DF2": -2.23, "optB88-vdW": -2.09}, {"member": "Ta(NMe₂)₅ [pentakis(dimethylamido)tantalum]", "note": "Ta(NMe₂)₅ → Ta(NMe₂)₄* + NMe₂*.", "r²SCAN+rVV10": -0.42, "rev-vdW-DF2": 0.05, "optB88-vdW": -0.05}, {"member": "WCl₅ [tungsten pentachloride]", "note": "WCl₅ → its products* (W–Cl parted). It's taken to have no barrier, which DFT didn't test."}, {"member": "WF₆ [tungsten hexafluoride]", "note": "WF₆ → its products* (W–F parted). It's taken to have no barrier, which DFT didn't test."}, {"member": "Zr(NMe₂)₄ [tetrakis(dimethylamido)zirconium]", "note": "Zr(NMe₂)₄ → C₈H₂₃N₄Zr* + H*, by C–H scission.", "r²SCAN+rVV10": -2.16, "rev-vdW-DF2": -1.72, "optB88-vdW": -1.8}]}]}